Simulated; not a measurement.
{"formula": "CaBiO(PO4)", "space_group": "P-1", "property": "infrared spectrum", "method": {"name": "r²SCAN, from the harmonic vibrations at Γ and the Born charges", "program": "dft", "known_error": "In our tests of r²SCAN on 200 measured infrared and Raman lines of 41 crystals, half of the frequencies were within 1.6% and nine in ten within 7%, soft ones worst, but no intensity was compared with a measurement."}, "notes": ["By symmetry, the optical modes are 24Ag, seen in Raman spectra alone; and 21Au, seen in infrared spectra alone.", "Only a few kinds of bond are examined in naming a mode's motion, so it may also stretch others.", "The lines are at their harmonic, transverse frequencies. Stability away from Γ wasn't calculated. Intensities are areas, averaged over directions and for a mole of the formula as it's written. A relative one has the largest as 100, and is null where symmetry forbids the line. Only the main shares of the kinetic energy are given.", "The values leave out spin–orbit coupling.", "The remaining notes are on the crystal's structure and ground state.", "With spin–orbit coupling a gap in r²SCAN is usually too narrow, so it needn't be nearer the real one than the gap without."], "caution": "Some of these results are doubtful; see the notes after them.", "values": {"infrared_active_lines": 21, "strongest_line_cm-1": 1031, "its_intensity_km_per_mol": 1155, "total_intensity_km_per_mol": 6568, "highest_polar_longitudinal_frequency_cm-1": 1116, "lines": [{"frequency_cm-1": 77, "symmetry": "Ag", "relative_intensity": null, "raman_active": true, "kinetic_energy": "Bi 86%"}, {"frequency_cm-1": 87, "symmetry": "Ag", "relative_intensity": null, "raman_active": true, "kinetic_energy": "Bi 92%"}, {"frequency_cm-1": 104, "symmetry": "Au", "relative_intensity": 7, "raman_active": false, "kinetic_energy": "Bi 36%, O 36%"}, {"frequency_cm-1": 113, "symmetry": "Ag", "relative_intensity": null, "raman_active": true, "kinetic_energy": "O 70%, P 20%", "motion": "shifts PO₄ groups"}, {"frequency_cm-1": 115, "symmetry": "Au", "relative_intensity": 3, "raman_active": false, "kinetic_energy": "O 47%, Ca 22%, Bi 20%"}, {"frequency_cm-1": 131, "symmetry": "Au", "relative_intensity": 2, "raman_active": false, "kinetic_energy": "O 48%, Bi 26%, Ca 19%"}, {"frequency_cm-1": 134, "symmetry": "Ag", "relative_intensity": null, "raman_active": true, "kinetic_energy": "O 46%, Ca 29%, P 16%"}, {"frequency_cm-1": 148, "symmetry": "Ag", "relative_intensity": null, "raman_active": true, "kinetic_energy": "Bi 52%, O 28%, Ca 18%"}, {"frequency_cm-1": 160, "symmetry": "Au", "relative_intensity": 16, "raman_active": false, "kinetic_energy": "O 76%", "motion": "turns PO₄ groups"}, {"frequency_cm-1": 173, "symmetry": "Ag", "relative_intensity": null, "raman_active": true, "kinetic_energy": "O 57%, Ca 23%, P 17%"}, {"frequency_cm-1": 174, "symmetry": "Ag", "relative_intensity": null, "raman_active": true, "kinetic_energy": "O 66%, Ca 22%"}, {"frequency_cm-1": 181, "symmetry": "Au", "relative_intensity": 6, "raman_active": false, "kinetic_energy": "O 62%, Ca 24%"}, {"frequency_cm-1": 185, "symmetry": "Ag", "relative_intensity": null, "raman_active": true, "kinetic_energy": "O 60%, Ca 23%"}, {"frequency_cm-1": 201, "symmetry": "Au", "relative_intensity": 30, "raman_active": false, "kinetic_energy": "O 56%, Ca 30%"}, {"frequency_cm-1": 204, "symmetry": "Ag", "relative_intensity": null, "raman_active": true, "kinetic_energy": "Ca 47%, O 25%, Bi 25%"}, {"frequency_cm-1": 214, "symmetry": "Au", "relative_intensity": 18, "raman_active": false, "kinetic_energy": "O 62%, Ca 29%"}, {"frequency_cm-1": 231, "symmetry": "Ag", "relative_intensity": null, "raman_active": true, "kinetic_energy": "O 46%, Ca 43%"}, {"frequency_cm-1": 240, "symmetry": "Ag", "relative_intensity": null, "raman_active": true, "kinetic_energy": "O 69%, Ca 18%"}, {"frequency_cm-1": 244, "symmetry": "Au", "relative_intensity": 18, "raman_active": false, "kinetic_energy": "Ca 50%, O 45%"}, {"frequency_cm-1": 249, "symmetry": "Au", "relative_intensity": 34, "raman_active": false, "kinetic_energy": "Ca 53%, O 40%"}, {"frequency_cm-1": 256, "symmetry": "Ag", "relative_intensity": null, "raman_active": true, "kinetic_energy": "O 51%, Ca 43%"}, {"frequency_cm-1": 294, "symmetry": "Au", "relative_intensity": 9, "raman_active": false, "kinetic_energy": "O 85%"}, {"frequency_cm-1": 302, "symmetry": "Ag", "relative_intensity": null, "raman_active": true, "kinetic_energy": "O 78%, Ca 18%"}, {"frequency_cm-1": 397, "symmetry": "Au", "relative_intensity": 18, "raman_active": false, "kinetic_energy": "O 96%", "motion": "bends PO₄ groups"}, {"frequency_cm-1": 403, "symmetry": "Ag", "relative_intensity": null, "raman_active": true, "kinetic_energy": "O 98%", "motion": "bends PO₄ groups"}, {"frequency_cm-1": 419, "symmetry": "Ag", "relative_intensity": null, "raman_active": true, "kinetic_energy": "O 98%", "motion": "bends PO₄ groups"}, {"frequency_cm-1": 435, "symmetry": "Au", "relative_intensity": 12, "raman_active": false, "kinetic_energy": "O 96%"}, {"frequency_cm-1": 442, "symmetry": "Au", "relative_intensity": 20, "raman_active": false, "kinetic_energy": "O 98%", "motion": "bends PO₄ groups"}, {"frequency_cm-1": 463, "symmetry": "Ag", "relative_intensity": null, "raman_active": true, "kinetic_energy": "O 99%", "motion": "stretches Bi–O"}, {"frequency_cm-1": 521, "symmetry": "Au", "relative_intensity": 35, "raman_active": false, "kinetic_energy": "O 91%", "motion": "stretches Bi–O"}, {"frequency_cm-1": 539, "symmetry": "Au", "relative_intensity": 15, "raman_active": false, "kinetic_energy": "O 77%, P 21%", "motion": "bends PO₄ groups"}, {"frequency_cm-1": 551, "symmetry": "Ag", "relative_intensity": null, "raman_active": true, "kinetic_energy": "O 78%, P 21%", "motion": "bends PO₄ groups"}, {"frequency_cm-1": 558, "symmetry": "Au", "relative_intensity": 16, "raman_active": false, "kinetic_energy": "O 72%, P 28%", "motion": "bends PO₄ groups"}, {"frequency_cm-1": 561, "symmetry": "Ag", "relative_intensity": null, "raman_active": true, "kinetic_energy": "O 95%", "motion": "stretches Bi–O"}, {"frequency_cm-1": 584, "symmetry": "Ag", "relative_intensity": null, "raman_active": true, "kinetic_energy": "O 77%, P 21%", "motion": "bends PO₄ groups"}, {"frequency_cm-1": 584, "symmetry": "Au", "relative_intensity": 11, "raman_active": false, "kinetic_energy": "O 73%, P 26%", "motion": "bends PO₄ groups"}, {"frequency_cm-1": 605, "symmetry": "Ag", "relative_intensity": null, "raman_active": true, "kinetic_energy": "O 77%, P 21%", "motion": "bends PO₄ groups"}, {"frequency_cm-1": 943, "symmetry": "Au", "relative_intensity": 50, "raman_active": false, "kinetic_energy": "O 82%, P 18%", "motion": "stretches P–O"}, {"frequency_cm-1": 944, "symmetry": "Ag", "relative_intensity": null, "raman_active": true, "kinetic_energy": "O 77%, P 23%", "motion": "stretches P–O"}, {"frequency_cm-1": 961, "symmetry": "Au", "relative_intensity": 90, "raman_active": false, "kinetic_energy": "O 73%, P 27%", "motion": "stretches P–O"}, {"frequency_cm-1": 964, "symmetry": "Ag", "relative_intensity": null, "raman_active": true, "kinetic_energy": "O 77%, P 23%", "motion": "stretches P–O"}, {"frequency_cm-1": 1014, "symmetry": "Ag", "relative_intensity": null, "raman_active": true, "kinetic_energy": "O 57%, P 43%", "motion": "stretches P–O antisymmetrically"}, {"frequency_cm-1": 1031, "symmetry": "Au", "relative_intensity": 100, "raman_active": false, "kinetic_energy": "O 59%, P 41%", "motion": "stretches P–O antisymmetrically"}, {"frequency_cm-1": 1052, "symmetry": "Au", "relative_intensity": 59, "raman_active": false, "kinetic_energy": "O 57%, P 43%", "motion": "stretches P–O antisymmetrically"}, {"frequency_cm-1": 1069, "symmetry": "Ag", "relative_intensity": null, "raman_active": true, "kinetic_energy": "O 57%, P 42%", "motion": "stretches P–O antisymmetrically"}]}, "structure": {"cell": {"a": 5.569, "b": 6.676, "c": 6.923, "alpha": 106.25, "beta": 108.14, "gamma": 101.09}, "sites": [["Ca", "2i", 0.1677, 0.1047, 0.3208], ["Bi", "2i", 0.3918, 0.7286, 0.9488], ["P", "2i", 0.2009, 0.6671, 0.3808], ["O", "2i", 0.0202, 0.2307, 0.6075], ["O", "2i", 0.0869, 0.4234, 0.2302], ["O", "2i", 0.2484, 0.9991, 0.9628], ["O", "2i", 0.3775, 0.8036, 0.2984], ["O", "2i", 0.39, 0.6886, 0.6078]], "relaxed_in": "r²SCAN", "starting_structure": "a guess, made by putting other elements into another crystal's structure, and relaxing or resizing it with learned potentials"}, "ground_state": {"method": "r²SCAN", "program": "dft", "energy_above_hull_meV_per_atom": 0, "magnetic_order": "none"}, "notes_on_the_results": {"notes": ["The second strongest line, at 961 cm⁻¹, is 90% as strong as the strongest, so a small error could make them change places.", "The Born charges, as means over directions and each element's atoms, are 2.49 for Ca, 3.88 for Bi, 3.77 for P and −2.03 for O. A line's dipole needn't follow from the mean Born charges, since their principal values run from 2.73 to 4.56 for Bi and from −3.79 to −1.05 for O.", "The remaining notes are on the crystal's structure and ground state.", "Without spin–orbit coupling, a wide gap in r²SCAN of an oxide of Bi is typically within about 10% of the measured edge of absorption."]}, "run_times": {"this_property": ["r²SCAN DFPT Γ-point phonons, permittivity and Born charges with their ground state (16 atoms, 48 k-points, further k-points of its own for the field's response): 42 s on 16 vCPUs (AMD EPYC)."]}}